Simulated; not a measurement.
{"formula": "In8IrO8", "space_group": "Fm-3m", "property": "a calculation that gave no result", "of": {"calculation": "magnetocrystalline anisotropy", "settings": {"functional": "r2SCAN", "self-consistent": false}}, "method": {"name": "magnetocrystalline anisotropy, for the crystal as relaxed in r²SCAN", "program": "dft"}, "notes": ["The remaining notes are on the crystal's structure and ground state.", "Without a U, r²SCAN can turn an insulating oxide or halide with moments into a metal.", "r²SCAN can give a metal moments that are too large, or that the real one lacks, and can choose the wrong order."], "structure": {"cell": {"a": 10.26}, "sites": [["In", "8c", 0.25, 0.25, 0.25], ["In", "24e", 0.2557, 0, 0], ["Ir", "4a", 0, 0, 0], ["O", "32f", 0.3662, 0.3662, 0.3662]], "relaxed_in": "r²SCAN", "starting_structure": "a guess, made by putting other elements into another crystal's structure, and relaxing or resizing it with learned potentials"}, "ground_state": {"method": "r²SCAN", "program": "dft", "energy_above_hull_meV_per_atom": 47, "magnetic_order": "ferromagnetic", "kind_of_order_is_decided_in_this_method": false}, "notes_on_the_results": {"notes": ["No orbital moments are given, since the spins' response to spin–orbit coupling could not be solved. By its cubic symmetry the crystal has no anisotropy of second order.", "The remaining notes are on the crystal's structure and ground state.", "The ground state's Fermi level lies less than 0.1 eV below a gap of about 1.0 eV, with 1 hole between them for every 17 atoms."]}, "run_times": {"this_calculation": ["r²SCAN single point with force-theorem magnetic anisotropy, stopped by an error (17 atoms, 5×5×5 k-mesh, spin-polarised): 18 s on 16 vCPUs (AMD EPYC)."]}}